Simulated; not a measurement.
{"formula": "ZrWB2", "space_group": "Amm2", "property": "plasma frequency and Fermi velocity", "method": {"name": "r²SCAN", "program": "The DFT code and BoltzTraP2 26.3.1", "known_error": "In our tests on 28 metals, its plasma frequencies missed the measured ones by 13% in the median and were mostly too high, most of all in the magnets Fe and FeSn, at 1.7 and 2.6 times the measured."}, "notes": ["BoltzTraP2 interpolated the bands from 688 irreducible k-points. The sums over the Fermi surface are at 300 K, without spin–orbit coupling. The plasma frequency is Drude's, unscreened. All electrons are taken to have one mean free path λ, which isn't calculated. Correlations that make electrons heavier are left out."], "structure": {"cell": {"a": 3.169, "b": 3.283, "c": 8.994}, "sites": [["Zr", "2a", 0, 0, 0], ["W", "2b", 0.5, 0, 0.2871], ["B", "2a", 0, 0, 0.7103], ["B", "2b", 0.5, 0, 0.6049]], "relaxed_in": "r²SCAN", "starting_structure": "a guess, made by putting other elements into a known structure and scaling its cell"}, "values": {"plasma_frequency_eV": 3.3, "rms_fermi_velocity_1e5_m_per_s": 5.15, "resistivity_times_mean_free_path_1e-16_ohm_m2": 24.8, "lowest_plasma_frequency_eV": 2.87, "highest_plasma_frequency_eV": 3.8, "resistivity_times_mean_free_path_along_best_axis_1e-16_ohm_m2": 19.4, "resistivity_times_mean_free_path_along_worst_axis_1e-16_ohm_m2": 31.8}, "ground_state": {"method": "r²SCAN", "program": "dft", "energy_above_hull_meV_per_atom": 145, "magnetic_order": "none"}, "notes_on_the_results": {"notes": ["The plasma frequency is 3.80 eV along a, 3.17 along c and 2.87 along b, with a root mean square of 3.30. On their own k-mesh, these sums have 0.18 states per eV and atom at the Fermi level.", "The resistivity times λ is 19.4 × 10⁻¹⁶ Ω m² along a, 26.5 along c and 31.8 along b, with a harmonic mean of 24.8."]}, "run_times": {"this_property": ["r²SCAN single point with band energies, 3 runs (4 atoms, 864 k-points): from 12 s (bands at 268 k-points) to 15 s (bands at 688 k-points) on 4 vCPUs (AMD EPYC), summing to 40 s.", "BoltzTraP2, band interpolation and Boltzmann transport, 2 runs (4 atoms, 3 bands): 6 s (268 irreducible k-points) and 8 s (688 irreducible k-points) on 4 vCPUs (Intel Xeon).", "Together these used 3.6 vCPU-minutes."]}}